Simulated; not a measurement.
{"formula": "K2Ti2Sn2O7", "space_group": "P-3m1", "property": "band gap", "method": {"name": "HSE06, without phonons or spin–orbit coupling, but for the values that name the coupling", "program": "dft", "known_error": "In our tests on 25 oxides of early transition metals to which it gave 2 to 4 eV, HSE06 missed the measured gap, mostly an edge of absorption, by 0.4 eV on average, and was usually too wide."}, "notes": ["The change that spin–orbit coupling makes to the gap is from HSE06 made self-consistent with it."], "values": {"band_gap_eV": 3.21, "gap_type": "indirect", "valence_top_at": "Γ", "conduction_bottom_at": "K", "least_direct_gap_eV": 3.43, "least_direct_gap_at": "Γ", "band_gap_with_spin_orbit_eV": 3.21, "least_direct_gap_with_spin_orbit_eV": 3.36}, "structure": {"cell": {"a": 5.888, "c": 7.884}, "sites": [["K", "2d", "1/3", "2/3", 0.4079], ["Ti", "2c", 0, 0, 0.231], ["Sn", "2d", "1/3", "2/3", 0.857], ["O", "1a", 0, 0, 0], ["O", "6i", 0.1694, 0.8306, 0.6999]], "relaxed_in": "r²SCAN", "starting_structure": "a guess, made by putting other elements into another crystal's structure, and relaxing or resizing it with learned potentials"}, "ground_state": {"method": "r²SCAN", "program": "dft", "energy_above_hull_meV_per_atom": 0, "band_gap_eV": 2.75, "band_gap_with_spin_orbit_eV": 2.72, "magnetic_order": "none"}, "run_times": {"this_property": ["HSE06 single point with band energies (13 atoms, 48 k-points, bands at 4 k-points): 36 s on 16 vCPUs (Intel Xeon).", "HSE06 single point (13 atoms, 18 k-points): 9 s on 16 vCPUs (Intel Xeon).", "HSE06+SOC single point (13 atoms, 18 k-points): 82 s on 16 vCPUs (Intel Xeon).", "Together these used 34 vCPU-minutes."]}}